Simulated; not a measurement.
{"material": "P6/mmm AlB₂(0001) on R-3 MgTiO₃(0001)", "family": "metals on semiconductors and insulators", "design": {"substrate": "MgTiO3", "film": "AlB2", "fit": 1}, "method": "One abrupt interface between two stoichiometric slabs in vacuum, at 0 K, with the film strained to the substrate. Indices are on the axes of each space group's standard setting. Each crystal was relaxed beforehand in r²SCAN+rVV10 in VASP. The learned potential PET-MAD ranked its faces and endings, and with D3 chose the arrangement, and but for magnetic metals and some other magnets set the film's thinning and inner displacements and each slab's far face, which DFT holds as they are. r²SCAN+rVV10 in our DFT code (PAW, 480 eV, dipole correction) relaxed up to 6 Å on each side of the interface, and the same atoms of each slab alone, for up to three pairs of endings. The values are those of the pair with the highest work of separation less the cost of its two cuts, which is the potential's less what the bare slabs gain in DFT. Band edges are those of the unstrained bulk crystals in HSE06, plus any spin–orbit shift from r²SCAN in VASP, lined up by the atoms' potentials in each slab's middle, and followed to the interface along any field there.", "check_against_measurements": {"summary": "The barriers were compared with published measurements on 249 pairs, whatever face was measured and with a pair's two barriers related by its measured gap, and were 0.45 eV off for electrons and 0.53 for holes (root mean square), with the largest misses on wide gaps. Their differences between two substrates under one metal beat predicting none, though for electrons only narrowly without the gaps of over 5 eV, but those between two metals on one substrate didn't: they were 0.44 eV off against 0.38, though 70% of those measured at 0.2 eV or more had the right sign. The works were compared with those of 62 pairs, mostly from liquid drops on ceramics or glass and then raised by 28% (the median by which the solid metals' calculated surface energies exceed their liquids' measured surface tensions), and were 0.76 J/m² too high on average, most of all on nitrides, SiC and diamond, and their differences were worse than predicting none (1.04 against 0.54 J/m²). The dipole is unchecked. Where two metals' barriers were calculated to differ by 0.65 eV or more, the measured difference was typically a third of that, so a ranking of metals is the calculation's, and may not hold in real contacts. The 25 electron barriers that were calculated at 0.6 eV or less, with 1.5 eV or more for holes, were 0.5 eV too low on average. About a fifth of the library was added after this comparison: most of its magnets, ordered alloys and semimetals, every crystal of over 24 atoms, and those with Pr, Nd or a noble gas. Eleven electron barriers with those metals, seven of them Cr's, were then 0.77 eV off, or 0.43 without Cr on BN, which was 2.2 eV too low. Three more were stopped unfinished.", "properties": {"electron barrier": {"bar": "missed, with an error in a change of substrate of 0.63 eV, against a bar of 0.40 and 1.31 for predicting no change", "least_change_taken_as_resolved": "0.65 eV"}, "hole barrier": {"bar": "missed, with an error in a change of substrate of 0.80 eV, against a bar of 0.40 and 1.71 for predicting no change", "least_change_taken_as_resolved": "0.8 eV"}}, "failed": {"a barrier's change between two metals on one substrate": "an error of 0.44 eV, against a bar of 0.40 and 0.38 for predicting no change", "work of separation": "an error in a change of 1.04 J/m², against a bar of 0.45 and 0.54 for predicting no change"}}, "known_limit": "Against measurements of liquid metals on crystals with a gap, this method's works of separation did worse than predicting no change. They are those of ideal, clean faces, and can be many times the measured ones, above all on diamond, SiC and nitrides. Our DFT code often warns that a k-mesh, which is shifted off Γ, lacks the crystal's symmetry. For 107 bulk crystals with that warning, the HSE06 gaps were within 0.1 eV of VASP's. Its effect on the slabs is untested.", "warnings": ["Nothing tests how far the two crystals would react in time, or whether this interface could be grown. Other faces, endings or oxygen contents can give very different values."], "substrate": {"formula": "MgTiO3", "space_group": "R-3", "lattice_lengths_A": [5.045, 5.045, 13.805], "face": "(0001)", "cells_in_the_ending": 1, "outer_planes_before_relaxing": "Mg, O₃ at 0.9 Å, Ti at 1.7 Å, Ti at 2.3 Å", "on_the_relaxed_bare_face": "each element's outermost atom lies at a depth of 0.0 Å for Mg, 0.3 Å for O and 1.1 Å for Ti", "hse06_gap_eV": 5.27, "r2scan_rvv10_gap_without_spin_orbit_coupling_eV": 4.02, "spin_orbit_coupling_included": false, "bare_ionisation_energy_eV": 6.84, "bare_electron_affinity_eV": 1.58}, "film": {"formula": "AlB2", "space_group": "P6/mmm", "lattice_lengths_A": [2.988, 2.988, 3.265], "face": "(0001)", "cells_in_the_ending": 1, "outer_planes_before_relaxing": "Al, B₂ at 1.6 Å", "on_the_relaxed_bare_face": "each element's outermost atom lies at a depth of 0.0 Å for Al and 1.7 Å for B", "note": "The lattice lengths are the unstrained crystal's, and the bare levels the strained film's.", "bare_work_function_eV": 4.36}, "fit": "3 cells of AlB₂(0001) on 1 of MgTiO₃(0001), with [01-10] along [1-210], in 22.0 Å² and 76 atoms; the film is strained by −2.5% and −2.5% in the plane and +0.4% along its normal", "values": {"electron_barrier_eV": 2.22, "hole_barrier_eV": 3.05, "work_of_separation_J_per_m2": 0.58, "shortest_distance_across_A": 2.92, "interface_dipole_eV": 0.57}, "standard_errors": {"electron_barrier_eV": 0.99, "hole_barrier_eV": 0.99, "interface_dipole_eV": 0.17, "shortest_distance_across_A": 0.06}, "definitions": {"electron_barrier_eV": "The substrate's conduction edge less the Fermi level.", "hole_barrier_eV": "The Fermi level less the substrate's valence edge.", "work_of_separation_J_per_m2": "The energy to part the interface into two relaxed slabs, with the film still strained.", "shortest_distance_across_A": "The shortest distance between an atom of the substrate and one of the film.", "interface_dipole_eV": "How far joining raises the film's levels against the substrate's, from where a common vacuum level puts them.", "standard_errors": "Rough allowances for tied endings, a field in a slab, charge in r²SCAN's bands or a semimetal's gap on the k-mesh. They aren't statistical, and leave out the method's own error."}, "search": ["the learned potential PET-MAD, with D3's dispersion, relaxed 32 placings of 2 pairs of endings, and has a work of separation of 0.77 J/m² for this one", "MgTiO₃ ends, before relaxing and in one cell of its face, in Mg, O₃ at 0.9 Å, Ti at 1.7 Å, Ti at 2.3 Å", "AlB₂ ends, before relaxing and in one cell of its face, in Al, B₂ at 1.6 Å"], "other_endings": ["in the same DFT with AlB₂ ending in B₂, Al at 1.6 Å, which ranks 0.01 J/m² behind: electron barrier 4.19 eV, hole barrier 1.08 eV, dipole +0.23 eV and work of separation 0.58 J/m², with a bare work function of 5.99 eV for AlB₂ and B–Mg nearest across (its joined cell's furthest atom, of Mg, moved 0.35 Å)", "another pair of endings ties with the first, in this ranking or in the potential's alone, so its values could have come first"], "bonding": "shortest distance across 2.92 Å (Al–O, the film's atom first); contacts within 1.17 times their covalent radii and 0.7 Å of both atoms' shortest: Al–Mg 4.5 per nm² at 3.00 Å", "structure": {"cell_A": [[5.045, 0.0, 0.0], [-2.522, 4.369, 0.0], [0.0, 0.0, 44.8]], "symbols": "Mg O O O Ti Ti O O O Mg Mg O O O Ti Ti O O O Mg Mg O O O Ti Ti O O O Mg Mg O O O Ti Ti O O O Mg B B Al B B Al B B Al B B Al B B Al B B Al B B Al B B Al B B Al B B Al B B Al B B Al", "substrate_atoms": 40, "positions_from_the_learned_potential_A": [[2.52, 4.37, 7.03], [1.63, 2.73, 7.36], [4.07, 1.59, 7.36], [1.86, 0.05, 7.36], [-0.0, 2.91, 8.18], [2.52, 1.46, 8.69], [0.85, 1.59, 9.56], [-1.57, 2.84, 9.56], [0.72, 4.31, 9.56], [5.04, 0.0, 10.51], [-0.0, 2.91, 11.05], [4.2, 1.29, 11.97], [1.54, 0.08, 11.97], [1.83, 2.99, 11.97], [2.52, 1.46, 12.77], [2.52, 4.37, 13.39], [3.36, 0.17, 14.19], [0.98, 1.37, 14.19], [3.22, 2.83, 14.19], [-0.0, 2.91, 15.09], [2.52, 1.46, 15.68], [-0.84, 4.2, 16.57], [1.54, 3.0, 16.57], [-0.7, 1.54, 16.57], [0.0, 0.0, 17.38], [-0.0, 2.91, 17.99], [-1.68, 3.08, 18.79], [0.98, 4.28, 18.79], [0.7, 1.37, 18.79], [2.52, 1.46, 19.69], [2.52, 4.37, 20.26], [1.67, 2.77, 21.21], [4.09, 1.53, 21.2], [1.81, 0.06, 21.2], [-0.0, 2.91, 22.08], [2.52, 1.45, 22.55], [0.9, 1.63, 23.41], [-1.55, 2.77, 23.4], [0.66, 4.32, 23.41], [2.52, 4.36, 23.81], [2.34, 4.04, 37.77], [4.02, 1.12, 37.77], [0.65, 1.12, 36.26], [2.33, 4.03, 34.52], [4.01, 1.12, 34.52], [0.64, 1.12, 32.92], [2.32, 4.03, 31.28], [4.01, 1.12, 31.28], [0.64, 1.12, 29.65], [2.33, 4.04, 28.05], [4.01, 1.12, 28.04], [0.7, 1.22, 26.33], [2.34, 1.12, 37.77], [1.5, 2.58, 37.77], [3.17, 2.58, 36.26], [2.33, 1.12, 34.52], [1.49, 2.58, 34.52], [3.17, 2.58, 32.92], [2.32, 1.12, 31.28], [1.48, 2.58, 31.28], [3.16, 2.58, 29.65], [2.33, 1.13, 28.05], [1.49, 2.59, 28.05], [3.22, 2.64, 26.28], [-0.18, 2.58, 37.77], [-1.03, 4.04, 37.77], [0.65, 4.03, 36.26], [-0.19, 2.58, 34.52], [-1.03, 4.03, 34.52], [0.64, 4.03, 32.92], [-0.2, 2.58, 31.28], [-1.04, 4.03, 31.28], [0.64, 4.03, 29.65], [-0.19, 2.58, 28.05], [-1.03, 4.04, 28.05], [0.68, 4.1, 26.25]], "relaxed_positions_A": [[2.52, 4.37, 7.03], [1.63, 2.73, 7.36], [4.07, 1.59, 7.36], [1.86, 0.05, 7.36], [-0.0, 2.91, 8.18], [2.52, 1.46, 8.69], [0.85, 1.59, 9.56], [-1.57, 2.84, 9.56], [0.72, 4.31, 9.56], [5.04, 0.0, 10.51], [-0.0, 2.91, 11.05], [4.2, 1.29, 11.97], [1.54, 0.08, 11.97], [1.83, 2.99, 11.97], [2.52, 1.46, 12.77], [2.52, 4.37, 13.39], [3.36, 0.17, 14.19], [0.98, 1.37, 14.19], [3.22, 2.83, 14.19], [0.0, 2.91, 15.09], [2.52, 1.46, 15.68], [-0.84, 4.2, 16.57], [1.54, 3.0, 16.57], [-0.7, 1.54, 16.57], [0.0, 0.0, 17.38], [0.0, 2.91, 17.99], [-1.68, 3.08, 18.79], [0.98, 4.28, 18.79], [0.7, 1.37, 18.79], [2.52, 1.45, 19.69], [2.52, 4.36, 20.26], [1.66, 2.76, 21.2], [4.08, 1.52, 21.2], [1.81, 0.04, 21.2], [-0.01, 2.89, 22.08], [2.51, 1.43, 22.54], [0.88, 1.61, 23.38], [-1.57, 2.76, 23.4], [0.65, 4.3, 23.41], [2.51, 4.35, 23.81], [2.34, 4.05, 37.84], [4.02, 1.14, 37.84], [0.66, 1.14, 36.33], [2.33, 4.05, 34.59], [4.02, 1.13, 34.59], [0.65, 1.13, 32.99], [2.33, 4.05, 31.35], [4.01, 1.13, 31.35], [0.66, 1.15, 29.73], [2.35, 4.08, 28.13], [4.04, 1.17, 28.12], [0.7, 1.23, 26.44], [2.34, 1.14, 37.84], [1.5, 2.59, 37.84], [3.18, 2.59, 36.33], [2.33, 1.13, 34.59], [1.5, 2.59, 34.59], [3.17, 2.59, 32.99], [2.33, 1.13, 31.35], [1.49, 2.59, 31.35], [3.18, 2.61, 29.73], [2.35, 1.17, 28.12], [1.51, 2.63, 28.13], [3.22, 2.67, 26.35], [-0.18, 2.59, 37.84], [-1.02, 4.05, 37.84], [0.66, 4.05, 36.33], [-0.19, 2.59, 34.59], [-1.03, 4.05, 34.59], [0.65, 4.05, 32.99], [-0.19, 2.59, 31.35], [-1.03, 4.05, 31.35], [0.66, 4.06, 29.72], [-0.17, 2.63, 28.12], [-1.01, 4.09, 28.12], [0.68, 4.13, 26.33]], "largest_force_eV_per_A": 0.077}, "run_times": ["structure search with the learned potential PET-MAD and D3 (76 atoms): 164 s on 16 vCPUs (AMD EPYC).", "r²SCAN+rVV10 potentials and edges of a bulk crystal in our DFT code (10 atoms): 5 s on 16 vCPUs (AMD EPYC).", "HSE06 band edges of a bulk crystal in our DFT code (10 atoms): 7 s on 16 vCPUs (AMD EPYC).", "r²SCAN+rVV10 relaxation of a slab in our DFT code, 5 runs (36 to 76 atoms): 20 to 161 s each on 16 vCPUs (AMD EPYC).", "r²SCAN+rVV10 single point of a slab in our DFT code, 5 runs (36 to 76 atoms): 14 to 113 s each on 16 vCPUs (AMD EPYC)."]}